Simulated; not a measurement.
{"formula": "Sr3Fe(CN)3", "space_group": "P-3", "property": "Bader charges", "method": {"name": "r²SCAN, with Bader's analysis of the density", "program": "our DFT code", "known_error": "In our tests on over 100 crystals, our DFT code's and VASP's mean charges of an element differed by 0.01 e in the median, and by about 0.3 e at most, in perchlorates, where our DFT code's match a calculation with all the electrons."}, "notes": ["A Bader charge is not an oxidation state: in a salt it's usually smaller, and in an alloy it also counts how the atoms share the space.", "Our own script averages the atoms' charges, and gives any maximum of the density on a bond between two like atoms of a non-metal or metalloid to those atoms.", "The remaining notes are on the crystal's structure and ground state.", "r²SCAN can choose the wrong magnetic order, or give one to a crystal that really has none."], "caution": "The crystal's structure or ground state is in some doubt; see the notes after the results.", "values": {"mean_charges_e": {"Sr": 1.53, "Fe": 0.24, "C": 0.08, "N": -1.69}, "mean_basin_volumes_Å3": {"Sr": 19.1, "Fe": 20.2, "C": 12.2, "N": 20.4}}, "structure": {"cell": {"a": 8.737, "c": 5.377}, "sites": [["Sr", "6g", 0.0603, 0.3644, 0.2469], ["Fe", "2d", "1/3", "2/3", 0.7213], ["C", "6g", 0.1472, 0.4526, 0.7444], ["N", "6g", 0.0229, 0.2979, 0.7539]], "relaxed_in": "r²SCAN", "starting_structure": "a guess, made by putting other elements into another crystal's structure, and relaxing or resizing it with learned potentials"}, "ground_state": {"method": "r²SCAN", "program": "our DFT code", "energy_above_hull_meV_per_atom": 0, "magnetic_order": "ferromagnetic", "kind_of_order_is_decided_in_this_method": false}, "notes_on_the_results": {"notes": ["The remaining notes are on the crystal's structure and ground state.", "The crystal's relaxation began in space group P6_3/m with 20 atoms in the primitive cell, and didn't keep that symmetry.", "The magnetic order is undecided, since the lowest states are too close to rank with confidence.", "Calculated moments can open a gap as narrow as this crystal's in one that is really a metal, as r²SCAN's do in TaSe₂, though a real gap may also be wider."]}, "run_times": {"this_property": ["Our DFT code, r²SCAN single point with Bader charges (40 atoms, 150 k-points, spin-polarised): 2.8 min on 16 vCPUs (Intel Xeon)."]}}